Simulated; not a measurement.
{"material": "Pbca PdS₂(001) on Pm-3m CsPbCl₃(100)", "family": "junctions of semiconductors and insulators", "design": {"substrate": "CsPbCl3", "film": "PdS2", "fit": 1}, "method": "One abrupt interface between two stoichiometric slabs in vacuum, at 0 K, with the film strained to the substrate. Indices are on the axes of each space group's standard setting. Each crystal was relaxed beforehand in r²SCAN+rVV10 in VASP. The learned potential PET-MAD ranked its faces and endings, and with D3 chose the arrangement, and but for magnetic metals and some other magnets set the film's thinning and inner displacements and each slab's far face, which DFT holds as they are. r²SCAN+rVV10 in our DFT code (PAW, 480 eV, dipole correction) relaxed up to 6 Å on each side of the interface, and the same atoms of each slab alone, for up to three pairs of endings. The values are those of the pair with the highest work of separation less the cost of its two cuts, which is the potential's less what the bare slabs gain in DFT. Band edges are those of the unstrained bulk crystals in HSE06, plus any spin–orbit shift, lined up by the atoms' potentials in each slab's middle, and followed to the interface along any field there. The spin–orbit shifts of CsPbCl₃ and PdS₂ are HSE06's own, on that build. They're how far the whole zone's edges move, against the mean potential, when the coupling is turned on.", "check_against_measurements": {"summary": "The valence offsets were compared with published measurements on 103 pairs, whatever face was measured, and the conduction offsets on 40, many of them derived from measured gaps. They were 0.91 and 0.93 eV off (root mean square). Half of the valence offsets were within 0.38 eV, but 19 missed by over 1 eV, and the worst by 3.9 eV. Sorted afterwards, those with a face that is said to be made neutral by a partly filled plane, or with a warning of a field, did no better than predicting no change, and those with a gap of over 6 eV were about 1.2 eV off. The work and the dipole are unchecked. About a fifth of the library was added after this comparison: most of its magnets, ordered alloys and semimetals, every crystal of over 24 atoms, and those with Pr, Nd or a noble gas.", "properties": {"valence offset": {"bar": "missed, with a mean error in a change of 0.92 eV, against a bar of 0.35 and 1.76 for predicting no change", "least_change_taken_as_resolved": "0.95 eV"}, "conduction offset": {"bar": "missed, with a mean error in a change of 0.70 eV, against a bar of 0.35 and 1.42 for predicting no change", "least_change_taken_as_resolved": "0.95 eV"}}}, "warnings": ["Nothing tests how far the two crystals would react in time, or whether this interface could be grown. Other faces, endings or oxygen contents can give very different values."], "caution": "Some of these results are doubtful; see the notes after them.", "substrate": {"formula": "CsPbCl3", "space_group": "Pm-3m", "lattice_lengths_A": [5.625, 5.625, 5.625], "face": "(100)", "cells_in_the_ending": 1, "outer_planes_before_relaxing": "PbCl₂, CsCl at 2.8 Å", "on_the_relaxed_bare_face": "each element's outermost atom lies at a depth of 0.0 Å for Pb, 0.4 Å for Cl and 2.7 Å for Cs", "hse06_gap_eV": 1.34, "r2scan_rvv10_gap_without_spin_orbit_coupling_eV": 2.31, "spin_orbit_coupling_included": true, "bare_ionisation_energy_eV": 4.92, "bare_electron_affinity_eV": 3.58}, "film": {"formula": "PdS2", "space_group": "Pbca", "lattice_lengths_A": [5.48, 5.559, 7.543], "face": "(001)", "cells_in_the_ending": 1, "outer_planes_before_relaxing": "S₂, Pd₂ at 0.6 Å, S₂ at 1.2 Å", "on_the_relaxed_bare_face": "each element's outermost atom lies at a depth of 0.0 Å for S and 0.6 Å for Pd", "note": "The lattice lengths are the unstrained crystal's, and the bare levels the strained film's.", "hse06_gap_eV": 0.87, "r2scan_rvv10_gap_without_spin_orbit_coupling_eV": 0.12, "spin_orbit_coupling_included": true, "bare_ionisation_energy_eV": 5.4, "bare_electron_affinity_eV": 4.53}, "fit": "1 cell of PdS₂(001) on 1 of CsPbCl₃(100), with [010] along [010], in 31.6 Å² and 56 atoms; the film is strained by +2.6% and +1.2% in the plane and −4.3% along its normal", "values": {"valence_offset_eV": -0.55, "conduction_offset_eV": -1.02, "work_of_separation_J_per_m2": 0.34, "shortest_distance_across_A": 3.36, "interface_dipole_eV": -0.07, "alignment": "staggered (type II), with the lower conduction edge in PdS₂ and the higher valence edge in CsPbCl₃"}, "standard_errors": {"work_of_separation_J_per_m2": 0.02, "valence_offset_eV": 0.2, "conduction_offset_eV": 0.2, "interface_dipole_eV": 0.29, "shortest_distance_across_A": 0.09}, "definitions": {"valence_offset_eV": "The film's valence edge less the substrate's.", "conduction_offset_eV": "The film's conduction edge less the substrate's.", "work_of_separation_J_per_m2": "The energy to part the interface into two relaxed slabs, with the film still strained.", "shortest_distance_across_A": "The shortest distance between an atom of the substrate and one of the film.", "interface_dipole_eV": "How far joining raises the film's levels against the substrate's, from where a common vacuum level puts them.", "standard_errors": "Rough allowances for tied endings, a field in a slab, charge in r²SCAN's bands or a semimetal's gap on the k-mesh. They aren't statistical, and leave out the method's own error."}, "search": ["the learned potential PET-MAD, with D3's dispersion, relaxed 32 placings of 2 pairs of endings, and has a work of separation of 0.31 J/m² for this one", "CsPbCl₃ ends, before relaxing and in one cell of its face, in PbCl₂, CsCl at 2.8 Å", "PdS₂ ends, before relaxing and in one cell of its face, in S₂, Pd₂ at 0.6 Å, S₂ at 1.2 Å"], "other_endings": ["in the same DFT with CsPbCl₃ ending in CsCl, PbCl₂ at 2.8 Å, which ranks 0.04 J/m² behind: valence offset −0.49 eV, conduction offset −0.96 eV, dipole +0.35 eV and work of separation 0.30 J/m², with a bare ionisation energy of 4.56 eV for CsPbCl₃ and Pd–Cl nearest across (its joined cell's furthest atom, of Cs, moved 0.52 Å; less sure, for a field in a slab and charge in r²SCAN's own bands)", "another pair of endings ties with the first, in this ranking or in the potential's alone, so its values could have come first"], "bonding": "shortest distance across 3.36 Å (S–Pb, the film's atom first); contacts within 1.17 times their covalent radii and 0.7 Å of both atoms' shortest: none", "structure": {"cell_A": [[5.625, 0.0, 0.0], [0.0, 5.625, 0.0], [0.0, 0.0, 56.0]], "symbols": "Cs Cl Pb Cl Cl Cs Cl Pb Cl Cl Cs Cl Pb Cl Cl Cs Cl Pb Cl Cl S S Pd Pd S S S S Pd Pd S S S S Pd Pd S S S S Pd Pd S S S S Pd Pd S S S S Pd Pd S S", "substrate_atoms": 20, "positions_from_the_learned_potential_A": [[5.62, 5.62, 7.78], [2.78, 2.8, 7.23], [2.8, 2.81, 10.0], [5.62, 2.8, 10.14], [2.79, 0.0, 10.14], [0.0, 0.0, 12.93], [2.81, 2.81, 12.93], [2.81, 2.81, 15.74], [0.0, 2.81, 15.74], [2.81, 0.0, 15.74], [0.0, 0.0, 18.55], [2.81, 2.81, 18.55], [2.81, 2.81, 21.37], [0.0, 2.81, 21.37], [2.81, 0.0, 21.37], [0.05, 0.05, 24.21], [2.82, 2.78, 24.17], [2.79, 2.82, 26.94], [0.03, 2.89, 26.5], [2.88, 5.61, 26.34], [1.96, 1.86, 48.77], [4.78, 3.46, 48.77], [2.6, 4.06, 48.15], [5.41, 1.26, 48.15], [3.22, 0.65, 47.62], [0.4, 4.68, 47.62], [3.22, 3.46, 45.16], [0.41, 1.86, 45.16], [2.6, 1.26, 44.59], [5.41, 4.07, 44.59], [1.98, 4.68, 44.01], [4.79, 0.65, 44.02], [1.98, 1.86, 41.56], [4.79, 3.46, 41.56], [2.6, 4.07, 40.99], [5.42, 1.25, 40.98], [3.23, 0.64, 40.41], [0.42, 4.67, 40.41], [3.22, 3.46, 37.95], [0.41, 1.86, 37.95], [2.6, 1.26, 37.37], [5.41, 4.07, 37.37], [1.98, 4.68, 36.8], [4.79, 0.65, 36.8], [1.98, 1.86, 34.34], [4.79, 3.46, 34.34], [2.6, 4.07, 33.77], [5.42, 1.26, 33.77], [3.23, 0.64, 33.2], [0.42, 4.68, 33.21], [3.19, 3.44, 30.74], [0.37, 1.85, 30.72], [2.57, 1.23, 30.16], [5.37, 4.06, 30.18], [1.92, 4.66, 29.61], [4.75, 0.63, 29.55]], "relaxed_positions_A": [[5.62, 5.62, 7.78], [2.78, 2.8, 7.23], [2.8, 2.81, 10.0], [5.62, 2.8, 10.14], [2.79, 0.0, 10.14], [0.0, 0.0, 12.93], [2.81, 2.81, 12.93], [2.81, 2.81, 15.74], [0.0, 2.81, 15.74], [2.81, 0.0, 15.74], [0.0, 0.0, 18.55], [2.81, 2.81, 18.55], [2.81, 2.81, 21.37], [0.0, 2.81, 21.37], [2.81, 0.0, 21.37], [0.06, 0.04, 24.17], [2.83, 2.82, 24.21], [2.85, 2.82, 26.91], [0.05, 2.89, 26.61], [2.9, 5.64, 26.4], [1.94, 1.85, 48.76], [4.75, 3.45, 48.76], [2.57, 4.05, 48.14], [5.38, 1.26, 48.14], [3.19, 0.64, 47.61], [0.38, 4.67, 47.61], [3.2, 3.45, 45.15], [0.39, 1.86, 45.15], [2.58, 1.25, 44.58], [5.39, 4.06, 44.58], [1.96, 4.67, 44.01], [4.76, 0.64, 44.01], [1.96, 1.86, 41.55], [4.77, 3.45, 41.55], [2.58, 4.06, 40.98], [5.39, 1.25, 40.98], [3.2, 0.64, 40.4], [0.39, 4.67, 40.4], [3.2, 3.45, 37.94], [0.39, 1.86, 37.94], [2.58, 1.25, 37.37], [5.39, 4.06, 37.37], [1.96, 4.67, 36.79], [4.76, 0.64, 36.79], [1.96, 1.86, 34.33], [4.77, 3.45, 34.34], [2.58, 4.06, 33.75], [5.39, 1.25, 33.75], [3.2, 0.64, 33.17], [0.39, 4.67, 33.18], [3.17, 3.43, 30.71], [0.36, 1.83, 30.68], [2.55, 1.22, 30.13], [5.35, 4.05, 30.14], [1.91, 4.65, 29.56], [4.74, 0.62, 29.51]], "largest_force_eV_per_A": 0.036}, "notes_on_the_results": {"warnings": ["The slab of CsPbCl₃ carries a field, by which its levels are put 0.15 eV higher at the interface than in its middle. The values are less sure for that.", "In r²SCAN's narrower gaps the two crystals' bands overlap, so charge that passes between them may make the offsets too small.", "The comparison with measurements had no search of the whole zone, and took every spin–orbit shift from r²SCAN, so it doesn't test how the edges of CsPbCl₃ and PdS₂ are found here."]}, "run_times": ["structure search with the learned potential PET-MAD and D3 (56 atoms): 123 s on 16 vCPUs (AMD EPYC).", "r²SCAN+rVV10 potentials and edges of a bulk crystal in our DFT code, 2 runs (5 to 12 atoms): 5 s each on 16 vCPUs (AMD EPYC).", "HSE06 band edges of a bulk crystal in our DFT code, 2 runs (5 to 12 atoms): 8 to 9 s each on 16 vCPUs (AMD EPYC).", "r²SCAN+rVV10 relaxation of a slab in our DFT code, 5 runs (20 to 56 atoms): 34 to 235 s each on 16 vCPUs (AMD EPYC, Intel Xeon).", "r²SCAN+rVV10 single point of a slab in our DFT code, 5 runs (20 to 56 atoms): 15 to 83 s each on 16 vCPUs (Intel Xeon).", "HSE06 band edges of CsPbCl₃, at listed points and over the zone, in our DFT code (5 atoms): 10 s on 16 vCPUs (AMD EPYC).", "HSE06 band edges of CsPbCl₃ over the zone, without and with spin–orbit coupling, each started from r²SCAN, in our DFT code (5 atoms): 109 s on 16 vCPUs (Intel Xeon).", "HSE06 band edges of PdS₂, at listed points and over the zone, in our DFT code (12 atoms): 15 s on 16 vCPUs (AMD EPYC).", "HSE06 band edges of PdS₂ over the zone, without and with spin–orbit coupling, each started from r²SCAN, in our DFT code (12 atoms): 177 s on 16 vCPUs (Intel Xeon)."]}